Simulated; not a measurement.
{"property": "how strain changes a point defect's energies", "host": "3C-SiC", "formula": "SiC", "defect": "B on a site of C paired with a vacancy of C", "symbol": "B_C–v_C", "method": "Plane-wave PAW DFT, in a supercell of 256 sites with one k-point away from Γ, Gaussian smearing of 0.01 eV and no symmetry, at 0 K and without vibrations, dispersion or spin–orbit coupling. Each charge starts from its own lowest site, structure and spin, which a search of many sites, rebonded shapes and random moves had found in r²SCAN and HSE06, without strain and with an older build. Other low shapes or spins were tried again here, and any that came lower was taken. HSE06 relaxed the atoms to 0.005 eV/Å without strain, and to 0.01 at each strain of the series. DD-r²SCAN and r²SCAN each moved the atoms again, without strain. Each method has its own lattice and elastic constants, and its cutoff's middle is 390 eV in HSE06, 450 eV in DD-r²SCAN and 450 eV in r²SCAN. DD-r²SCAN is a dielectric-dependent global hybrid on r²SCAN, whose 15.3% of exact exchange is the inverse of r²SCAN's optical permittivity. G₀W₀ gives only the slope of the host's gap, on r²SCAN's orbitals and lattice and among 6×6×6 k-points. Each relaxed cell was searched for lower electronic states, with an open shell's net spin held. A strained one starts from the unstrained structure and magnetic order, so another form may come lower under strain. Dipoles come from the stress less the perfect supercell's, averaged over the defect's own symmetry. Charged formation energies have Kumagai and Oba's correction, with r²SCAN's static permittivity and its slope in the strain. Their dipoles take the band edge's own slope, in place of the program's estimated offset.", "known_error": "Against measurements, and as a share of their mean size, HSE06 missed the volumes of 12 dopants in Si, Ge, GaAs and diamond by 20% on average, the pressure shifts of 16 levels in Si, Ge, GaAs and InP by 19%, and the traceless dipoles of 6 defects in Si and diamond by 26%, with every clear sign right. Most of those levels' shifts are largely the band's own. No other host was checked, and so no oxide or nitride.", "definitions": "Strain and stress are positive in tension. The conventional cell's a lies along x and its b in the plane of x and y, and tensors are listed as xx, yy, zz, yz, xz and xy. The elastic dipole is minus the formation energy's slope in the strain, with the atoms' chemical potentials fixed. The relaxation volume is that energy's slope in the pressure, where 1 Å³ is 6.24 meV/GPa. It's the crystal's change of volume at a fixed number of sites. An atom's listed neighbours are only its nearest, and may leave out bonds that are over about a tenth longer. So these volumes and the series leave out the new site that a vacancy's atom may take elsewhere, which its formation volume and enthalpy would include. A charged defect's values depend on where its electrons go, and have the Fermi level tied to the valence band's top unless they name the conduction band. Where a strain splits either edge, dipoles and slopes take its mean, while the series takes the highest valence state and the lowest conduction one. Under biaxial strain the crystal is a film on the named plane with a free face, and under uniaxial stress a bar along the named direction with free sides, both by linear elasticity. Slopes are for the printed orientation under each equivalent plane or direction. The series takes at each sign the one that lowers the energy most, as if the defect could turn. Each charge is oriented and turned by itself, so the difference of two charges' printed slopes needn't be a level's.", "notes": [], "host_crystal": {"space_group": "F-43m", "a_b_c_Å": {"HSE06": [4.349, 4.349, 4.349], "DD-r²SCAN": [4.344, 4.344, 4.344], "r²SCAN": [4.357, 4.357, 4.357]}, "volume_per_atom_Å3": {"HSE06": 10.28, "DD-r²SCAN": 10.25, "r²SCAN": 10.34}, "bulk_modulus_GPa": {"HSE06": 232, "DD-r²SCAN": 235, "r²SCAN": 226}, "elastic_constants_in_HSE06_GPa": {"C11": 416, "C12": 140, "C44": 259}, "band_gap_eV": {"HSE06": 2.22, "DD-r²SCAN": 2.6, "r²SCAN": 1.72}, "gap_under_pressure_meV_per_GPa": {"HSE06": -2.6, "DD-r²SCAN": -1.9, "r²SCAN": -2.8, "G₀W₀": -0.7}, "dipole_to_add_per_unit_charge_for_the_conduction_band_in_HSE06_eV": [-0.6, -0.6, -0.6, 0.0, 0.0, 0.0]}, "states": [{"charge": 1, "net_spin_μB": 0, "structure_in_HSE06": {"point_group_within_0.04_Å": "m", "in_words": "One B has 4 Si at 1.87 to 1.96 Å, and lies on a site of C, which in the perfect crystal has 4 neighbours at a mean 1.88 Å. A site of C, which in the perfect crystal has 4 neighbours at a mean 1.88 Å, is empty, with 4 Si at 1.95 to 2.07 Å from its middle.", "nearest_atoms_Å": ["B 1.07 -0.02 -1.07", "Si 0.10 1.24 -0.10", "Si 2.22 -1.09 0.01", "Si -0.01 -1.09 -2.22", "Si -2.20 1.14 2.20", "Si 2.19 1.13 -2.19", "Si -2.23 -1.15 -0.07", "Si 0.07 -1.15 2.23"]}, "Bader_charges_and_volumes_in_HSE06": "B -2.76 e and 17.1 Å³; the perfect host's C -2.86 e and 16.3 Å³; the perfect host's Si +2.86 e and 4.3 Å³", "elastic_dipole_eV": {"HSE06": [4.8, 7.7, 4.8, -0.8, 1.3, 0.8], "DD-r²SCAN": [5.1, 8.1, 5.1, -0.8, 1.3, 0.8], "r²SCAN": [5.2, 8.2, 5.2, -0.7, 1.3, 0.7]}, "relaxation_volume_Å3": {"HSE06": 4.0, "DD-r²SCAN": 4.2, "r²SCAN": 4.4}, "relaxation_volume_with_the_Fermi_level_at_the_conduction_band_Å3": {"HSE06": 3.6, "DD-r²SCAN": 3.9, "r²SCAN": 3.9}, "slopes_of_the_formation_energy": {"meV_per_%_of_biaxial_strain": {"(0 0 1), (1 0 0)": {"HSE06": -93, "DD-r²SCAN": -99, "r²SCAN": -100}, "(0 1 0)": {"HSE06": -43, "DD-r²SCAN": -49, "r²SCAN": -51}}, "meV_per_%_of_strain_under_uniaxial_stress": {"[1 1 0], [0 1 -1]": {"HSE06": -57, "DD-r²SCAN": -60, "r²SCAN": -60}, "[1 -1 0], [0 1 1]": {"HSE06": -41, "DD-r²SCAN": -45, "r²SCAN": -46}, "[1 0 -1]": {"HSE06": -11, "DD-r²SCAN": -14, "r²SCAN": -15}, "[1 0 1]": {"HSE06": -34, "DD-r²SCAN": -38, "r²SCAN": -39}}}}, {"charge": 0, "net_spin_μB": 1, "structure_in_HSE06": {"point_group_within_0.04_Å": "m", "in_words": "One B has 4 Si at 1.92 to 1.97 Å, and lies on a site of C, which in the perfect crystal has 4 neighbours at a mean 1.88 Å. A site of C, which in the perfect crystal has 4 neighbours at a mean 1.88 Å, is empty, with 4 Si at 1.90 to 1.94 Å from its middle. The largest moments, in μB, are 0.16 on Si, 0.13 on Si, 0.13 on Si and 0.12 on Si.", "nearest_atoms_Å": ["B -1.05 0.00 -1.05", "Si 2.10 -1.19 2.10", "Si -0.02 1.19 2.09", "Si 2.09 1.19 -0.02", "Si -0.01 1.11 -2.23", "Si -0.01 -1.24 -0.01", "Si -2.23 1.11 -0.01", "Si -2.19 -1.11 -2.19"]}, "Bader_charges_and_volumes_in_HSE06": "B -2.70 e and 17.1 Å³", "elastic_dipole_eV": {"HSE06": [-0.2, 13.9, -0.2, -0.6, -1.1, -0.6], "DD-r²SCAN": [0.3, 14.4, 0.3, -0.6, -1.1, -0.6], "r²SCAN": [0.5, 14.0, 0.5, -0.5, -1.2, -0.5]}, "relaxation_volume_Å3": {"HSE06": 3.1, "DD-r²SCAN": 3.4, "r²SCAN": 3.5}, "slopes_of_the_formation_energy": {"meV_per_%_of_biaxial_strain": {"(0 0 1), (1 0 0)": {"HSE06": -139, "DD-r²SCAN": -145, "r²SCAN": -142}, "(0 1 0)": {"HSE06": 97, "DD-r²SCAN": 89, "r²SCAN": 80}}, "meV_per_%_of_strain_under_uniaxial_stress": {"[1 1 0], [0 1 1]": {"HSE06": -68, "DD-r²SCAN": -72, "r²SCAN": -71}, "[1 -1 0], [0 1 -1]": {"HSE06": -79, "DD-r²SCAN": -82, "r²SCAN": -80}, "[1 0 -1]": {"HSE06": 41, "DD-r²SCAN": 36, "r²SCAN": 31}, "[1 0 1]": {"HSE06": 62, "DD-r²SCAN": 58, "r²SCAN": 53}}}}, {"charge": -1, "net_spin_μB": 0, "structure_in_HSE06": {"point_group_within_0.04_Å": "m", "in_words": "One B has 4 Si at 1.93 to 1.99 Å, and lies 0.21 Å from a site of C, which in the perfect crystal has 4 neighbours at a mean 1.88 Å. A site of C, which in the perfect crystal has 4 neighbours at a mean 1.88 Å, is empty, with 4 Si at 1.82 to 1.83 Å from its middle.", "nearest_atoms_Å": ["B -1.01 -0.01 -1.01", "Si 0.09 -1.25 0.09", "Si 0.05 1.25 1.95", "Si 1.95 1.25 0.05", "Si 1.97 -1.23 1.97", "Si -0.04 1.12 -2.23", "Si -2.23 1.12 -0.04", "Si -2.18 -1.10 -2.18"]}, "Bader_charges_and_volumes_in_HSE06": "B -2.60 e and 17.1 Å³", "elastic_dipole_eV": {"HSE06": [-4.9, 20.6, -4.9, -1.0, -1.1, -1.0], "DD-r²SCAN": [-4.5, 21.5, -4.5, -1.0, -1.2, -1.0], "r²SCAN": [-4.2, 20.6, -4.2, -0.9, -1.2, -0.9]}, "relaxation_volume_Å3": {"HSE06": 2.5, "DD-r²SCAN": 2.9, "r²SCAN": 2.9}, "relaxation_volume_with_the_Fermi_level_at_the_conduction_band_Å3": {"HSE06": 2.9, "DD-r²SCAN": 3.2, "r²SCAN": 3.3}, "slopes_of_the_formation_energy": {"meV_per_%_of_biaxial_strain": {"(0 0 1), (1 0 0)": {"HSE06": -190, "DD-r²SCAN": -199, "r²SCAN": -191}, "(0 1 0)": {"HSE06": 237, "DD-r²SCAN": 230, "r²SCAN": 217}}, "meV_per_%_of_strain_under_uniaxial_stress": {"[1 1 0], [0 1 1]": {"HSE06": -91, "DD-r²SCAN": -97, "r²SCAN": -93}, "[1 -1 0], [0 1 -1]": {"HSE06": -110, "DD-r²SCAN": -115, "r²SCAN": -110}, "[1 0 -1]": {"HSE06": 115, "DD-r²SCAN": 111, "r²SCAN": 104}, "[1 0 1]": {"HSE06": 136, "DD-r²SCAN": 133, "r²SCAN": 127}}}}], "levels": [{"transition": "(+1/0)", "above_the_valence_band_eV": {"HSE06": 2.01, "DD-r²SCAN": 2.11, "r²SCAN": 1.58}, "growth_of_its_distance_from_the_valence_band_meV_per_GPa": {"HSE06": -5, "DD-r²SCAN": -5, "r²SCAN": -5}, "growth_of_its_distance_from_the_conduction_band_meV_per_GPa": {"HSE06": 3, "DD-r²SCAN": 3, "r²SCAN": 2}}, {"transition": "(0/-1)", "notes": ["In r²SCAN it lies outside the gap."], "above_the_valence_band_eV": {"HSE06": 2.03, "DD-r²SCAN": 2.27, "r²SCAN": 1.74}, "growth_of_its_distance_from_the_valence_band_meV_per_GPa": {"HSE06": -4, "DD-r²SCAN": -3, "r²SCAN": -4}, "growth_of_its_distance_from_the_conduction_band_meV_per_GPa": {"HSE06": 2, "DD-r²SCAN": 2, "r²SCAN": 1}}], "agreement_of_the_methods": "Each of the defect's volumes and slopes has 3 methods. Of the 25 that aren't close to zero, they agree on every sign, and their range is a median 9% of the largest size. They agree on the order of the charges' volumes.", "series_in_HSE06": {"hydrostatic_pressure": {"volume_change_%": [-1.5, 0.0, 1.5], "pressure_GPa": [3.59, 0.0, -3.38], "band_gap_eV": [2.214, 2.224, 2.232], "charge_+1": {"change_in_formation_energy_meV": [82, 0, -91], "the_same_at_the_conduction_band_meV": [72, 0, -83], "mean_distance_from_B_to_its_4_nearest_Si_Å": [1.902, 1.912, 1.921], "mean_distance_from_an_empty_site_of_C_to_its_neighbours_Å": [1.983, 2.005, 2.026]}, "charge_0": {"change_in_formation_energy_meV": [62, 0, -74], "mean_distance_from_B_to_its_4_nearest_Si_Å": [1.922, 1.931, 1.94], "mean_distance_from_an_empty_site_of_C_to_its_neighbours_Å": [1.892, 1.913, 1.934]}, "charge_-1": {"change_in_formation_energy_meV": [48, 0, -59], "mean_distance_from_B_to_its_4_nearest_Si_Å": [1.946, 1.956, 1.966], "mean_distance_from_an_empty_site_of_C_to_its_neighbours_Å": [1.811, 1.827, 1.845]}, "(+1/0)_above_the_valence_band_eV": [1.991, 2.01, 2.028], "(0/-1)_above_the_valence_band_eV": [2.011, 2.025, 2.04]}, "biaxial_strain_on_(0 0 1)_unless_another_is_named": {"strain_%": [-2.0, -1.0, 0.0, 1.0, 2.0], "stress_GPa": [-9.89, -4.78, 0.0, 4.47, 8.65], "volume_change_per_unit_strain": 1.33, "band_gap_eV": [2.02, 2.123, 2.224, 2.052, 1.89], "rise_of_the_valence_top_beyond_its_mean_slope_meV": [89, 42, 0, 77, 153], "what_spin–orbit_coupling_would_add_to_that_rise_meV": [-1, -1, 0, -5, -6], "charge_+1": {"plane": ["(0 1 0)", "(0 1 0)", null, "(0 0 1)", "(0 0 1)"], "change_in_formation_energy_meV": [116, 71, 0, -28, -82], "the_same_at_the_conduction_band_meV": [-87, -30, 0, -200, -415], "mean_distance_from_B_to_its_4_nearest_Si_Å": [1.899, 1.905, 1.912, 1.921, 1.931], "mean_distance_from_an_empty_site_of_C_to_its_neighbours_Å": [1.965, 1.985, 2.005, 2.023, 2.041]}, "charge_0": {"plane": ["(0 1 0)", "(0 1 0)", null, "(0 0 1)", "(0 0 1)"], "change_in_formation_energy_meV": [-273, -116, 0, -146, -306], "mean_distance_from_B_to_its_4_nearest_Si_Å": [1.919, 1.925, 1.931, 1.94, 1.949], "mean_distance_from_an_empty_site_of_C_to_its_neighbours_Å": [1.873, 1.892, 1.913, 1.93, 1.947]}, "charge_-1": {"plane": ["(0 1 0)", "(0 1 0)", null, "(0 0 1)", "(0 0 1)"], "change_in_formation_energy_meV": [-641, -298, 0, -270, -543], "mean_distance_from_B_to_its_4_nearest_Si_Å": [1.941, 1.948, 1.956, 1.965, 1.975], "mean_distance_from_an_empty_site_of_C_to_its_neighbours_Å": [1.801, 1.813, 1.827, 1.842, 1.858]}, "(+1/0)_above_the_valence_band_eV": [1.621, 1.823, 2.01, 1.892, 1.786], "(0/-1)_above_the_valence_band_eV": [1.657, 1.843, 2.025, 1.901, 1.788]}, "uniaxial_stress_along_[1 1 0]_unless_another_is_named": {"strain_%": [-1.0, 0.0, 1.0], "stress_GPa": [-5.02, 0.0, 4.76], "volume_change_per_unit_strain": 0.7, "band_gap_eV": [2.122, 2.224, 2.128], "rise_of_the_valence_top_beyond_its_mean_slope_meV": [70, 0, 40], "what_spin–orbit_coupling_would_add_to_that_rise_meV": [-6, 0, -4], "charge_+1": {"direction": ["[1 0 -1]", null, "[1 1 0]"], "change_in_formation_energy_meV": [73, 0, -24], "the_same_at_the_conduction_band_meV": [-29, 0, -120], "mean_distance_from_B_to_its_4_nearest_Si_Å": [1.91, 1.912, 1.916], "mean_distance_from_an_empty_site_of_C_to_its_neighbours_Å": [1.994, 2.005, 2.015]}, "charge_0": {"direction": ["[1 0 1]", null, "[1 -1 0]"], "change_in_formation_energy_meV": [-73, 0, -88], "mean_distance_from_B_to_its_4_nearest_Si_Å": [1.93, 1.931, 1.936], "mean_distance_from_an_empty_site_of_C_to_its_neighbours_Å": [1.902, 1.913, 1.922]}, "charge_-1": {"direction": ["[1 0 1]", null, "[1 -1 0]"], "change_in_formation_energy_meV": [-215, 0, -156], "mean_distance_from_B_to_its_4_nearest_Si_Å": [1.952, 1.956, 1.962], "mean_distance_from_an_empty_site_of_C_to_its_neighbours_Å": [1.821, 1.827, 1.835]}, "(+1/0)_above_the_valence_band_eV": [1.864, 2.01, 1.946], "(0/-1)_above_the_valence_band_eV": [1.883, 2.025, 1.957]}}, "run_times": ["HSE06 relaxation and search for lower states of the perfect supercell, in the DFT code (256 atoms): 32 s on one H200.", "HSE06 relaxation and search for lower states, in the DFT code, 3 runs (255 atoms): 26 to 43 s each on one H200.", "HSE06 relaxations and searches for lower states under strain of the perfect supercell, in the DFT code, 5 runs (256 atoms): 43 to 72 s each on one H200.", "HSE06 relaxations and searches for lower states under strain of the perfect supercell, in the DFT code, 2 runs (256 atoms): 42 to 48 s each on one H100.", "HSE06 relaxations and searches for lower states under strain, in the DFT code, 3 runs (255 atoms): 139 to 154 s each on one H200.", "r²SCAN relaxation and search for lower states of the perfect supercell, in the DFT code (256 atoms): 128 s on 8 vCPUs (AMD EPYC).", "r²SCAN relaxation, in the DFT code, 4 runs (255 atoms): 85 to 157 s each on 8 vCPUs (Intel Xeon).", "DD-r²SCAN relaxation and search for lower states of the perfect supercell, in the DFT code (256 atoms): 35 s on one H200.", "DD-r²SCAN relaxation and search for lower states, in the DFT code, 3 runs (255 atoms): 32 to 39 s each on one H200.", "r²SCAN relaxation and search for lower states, in the DFT code, 3 runs (255 atoms): 137 to 467 s each on 8 vCPUs (AMD EPYC, Intel Xeon)."]}